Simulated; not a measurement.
{"series": "Paramagnetic pairs with an interstitial F in crystalline InGaZnO₄, with Ga and Zn ordered in rows, at the charge -1", "what_changes": "its partner (a small v is a vacancy)", "about": "These values are gathered from the members' own records, and the series may have further members that aren't given here. A pair of members is compared in the methods that have both. The methods disagree on it if two put it in opposite orders, each by more than any stated margin, and it's otherwise too close to tell if one is within that margin. Signs are counted likewise. A percentage is null where the mean size is within the margin. Agreement between methods doesn't show that they're right.", "quantities": [{"quantity": "the principal hyperfine coupling of ⁶⁹Ga, for the shell and along the axis where it's largest in HSE06, in MHz", "methods_and_checks": ["These are calculated by DFT in VASP, in HSE06, a dielectric-dependent PBE0, r²SCAN and PBEsol, all at HSE06's static structure, with no spin–orbit coupling. Even in the hybrids, a small isotropic part can be off by tens of per cent or more for that reason, as each record's tests on radicals show. Each cell has one k-point. For the same spin density a coupling goes as 1/S. Against measured couplings, HSE06's median error in size was 7% for nuclei other than transition-metal guests' own, which passed our check, and 39% for those, which missed it: d³ and d⁵ ions were too small, and the d⁷ and d⁸ ions of Co, Ni and Cu too large."], "members": [{"member": "F_i, S = 1/2", "note": "never the lowest charge", "HSE06": -71.2, "DD-PBE0": -70.7, "r²SCAN": -71.4, "PBEsol": -67.5}, {"member": "Li_Zn, S = 1/2", "HSE06": -90.8, "DD-PBE0": -90.4, "r²SCAN": -86.6, "PBEsol": -71.4}], "agreement": {"margin": 1.0, "all methods": {"on_each_member's_sign": {"agree": 2, "disagree": 0}, "on_each_pair's_order": {"agree": 1, "disagree": 0}}, "DD-PBE0 against HSE06": {"on_each_member's_sign": {"agree": 2, "disagree": 0}, "on_each_pair's_order": {"agree": 1, "disagree": 0}, "mean_difference": 0.45, "mean_absolute_difference_as_percent_of_the_mean_size": 0.6, "mean_absolute_difference_in_changes_between_members_as_percent_of_their_mean_size": 0.5}, "r²SCAN against HSE06": {"on_each_member's_sign": {"agree": 2, "disagree": 0}, "on_each_pair's_order": {"agree": 1, "disagree": 0}, "mean_difference": 2.0, "mean_absolute_difference_as_percent_of_the_mean_size": 2.7, "mean_absolute_difference_in_changes_between_members_as_percent_of_their_mean_size": 22.4}, "PBEsol against HSE06": {"on_each_member's_sign": {"agree": 2, "disagree": 0}, "on_each_pair's_order": {"agree": 1, "disagree": 0}, "mean_difference": 11.5, "mean_absolute_difference_as_percent_of_the_mean_size": 14.3, "mean_absolute_difference_in_changes_between_members_as_percent_of_their_mean_size": 80.1}}}, {"quantity": "the principal hyperfine coupling of ¹¹⁵In, for the shell and along the axis where it's largest in HSE06, in MHz", "methods_and_checks": ["These are calculated by DFT in VASP, in HSE06, a dielectric-dependent PBE0, r²SCAN and PBEsol, all at HSE06's static structure, with no spin–orbit coupling. Even in the hybrids, a small isotropic part can be off by tens of per cent or more for that reason, as each record's tests on radicals show. Each cell has one k-point. For the same spin density a coupling goes as 1/S. Against measured couplings, HSE06's median error in size was 7% for nuclei other than transition-metal guests' own, which passed our check, and 39% for those, which missed it: d³ and d⁵ ions were too small, and the d⁷ and d⁸ ions of Co, Ni and Cu too large."], "members": [{"member": "F_i, S = 1/2", "note": "never the lowest charge", "HSE06": -18.6, "DD-PBE0": -18.0, "r²SCAN": -13.6, "PBEsol": -8.94}, {"member": "Li_Zn, S = 1/2", "HSE06": -4.17, "DD-PBE0": -3.95, "r²SCAN": -5.17, "PBEsol": -4.86}], "agreement": {"margin": 1.0, "all methods": {"on_each_member's_sign": {"agree": 2, "disagree": 0}, "on_each_pair's_order": {"agree": 1, "disagree": 0}}, "DD-PBE0 against HSE06": {"on_each_member's_sign": {"agree": 2, "disagree": 0}, "on_each_pair's_order": {"agree": 1, "disagree": 0}, "mean_difference": 0.41, "mean_absolute_difference_as_percent_of_the_mean_size": 3.6, "mean_absolute_difference_in_changes_between_members_as_percent_of_their_mean_size": 2.6}, "r²SCAN against HSE06": {"on_each_member's_sign": {"agree": 2, "disagree": 0}, "on_each_pair's_order": {"agree": 1, "disagree": 0}, "mean_difference": 2.0, "mean_absolute_difference_as_percent_of_the_mean_size": 26.4, "mean_absolute_difference_in_changes_between_members_as_percent_of_their_mean_size": 41.6}, "PBEsol against HSE06": {"on_each_member's_sign": {"agree": 2, "disagree": 0}, "on_each_pair's_order": {"agree": 1, "disagree": 0}, "mean_difference": 4.49, "mean_absolute_difference_as_percent_of_the_mean_size": 45.5, "mean_absolute_difference_in_changes_between_members_as_percent_of_their_mean_size": 71.7}}}, {"quantity": "the principal hyperfine coupling of ¹⁷O, for the shell and along the axis where it's largest in HSE06, in MHz", "methods_and_checks": ["These are calculated by DFT in VASP, in HSE06, a dielectric-dependent PBE0, r²SCAN and PBEsol, all at HSE06's static structure, with no spin–orbit coupling. Even in the hybrids, a small isotropic part can be off by tens of per cent or more for that reason, as each record's tests on radicals show. Each cell has one k-point. For the same spin density a coupling goes as 1/S. Against measured couplings, HSE06's median error in size was 7% for nuclei other than transition-metal guests' own, which passed our check, and 39% for those, which missed it: d³ and d⁵ ions were too small, and the d⁷ and d⁸ ions of Co, Ni and Cu too large."], "members": [{"member": "F_i, S = 1/2", "note": "never the lowest charge", "HSE06": -287.0, "DD-PBE0": -287.0, "r²SCAN": -307.0, "PBEsol": -205.0}, {"member": "Li_Zn, S = 1/2", "HSE06": -267.0, "DD-PBE0": -266.0, "r²SCAN": -284.0, "PBEsol": -194.0}], "agreement": {"margin": 1.0, "all methods": {"on_each_member's_sign": {"agree": 2, "disagree": 0}, "on_each_pair's_order": {"agree": 1, "disagree": 0}}, "DD-PBE0 against HSE06": {"on_each_member's_sign": {"agree": 2, "disagree": 0}, "on_each_pair's_order": {"agree": 1, "disagree": 0}, "mean_difference": 0.5, "mean_absolute_difference_as_percent_of_the_mean_size": 0.2, "mean_absolute_difference_in_changes_between_members_as_percent_of_their_mean_size": 5.0}, "r²SCAN against HSE06": {"on_each_member's_sign": {"agree": 2, "disagree": 0}, "on_each_pair's_order": {"agree": 1, "disagree": 0}, "mean_difference": -18.5, "mean_absolute_difference_as_percent_of_the_mean_size": 6.7, "mean_absolute_difference_in_changes_between_members_as_percent_of_their_mean_size": 15.0}, "PBEsol against HSE06": {"on_each_member's_sign": {"agree": 2, "disagree": 0}, "on_each_pair's_order": {"agree": 1, "disagree": 0}, "mean_difference": 77.5, "mean_absolute_difference_as_percent_of_the_mean_size": 28.0, "mean_absolute_difference_in_changes_between_members_as_percent_of_their_mean_size": 45.0}}}, {"quantity": "the principal hyperfine coupling of ⁶⁷Zn, for the shell and along the axis where it's largest in HSE06, in MHz", "methods_and_checks": ["These are calculated by DFT in VASP, in HSE06, a dielectric-dependent PBE0, r²SCAN and PBEsol, all at HSE06's static structure, with no spin–orbit coupling. Even in the hybrids, a small isotropic part can be off by tens of per cent or more for that reason, as each record's tests on radicals show. Each cell has one k-point. For the same spin density a coupling goes as 1/S. Against measured couplings, HSE06's median error in size was 7% for nuclei other than transition-metal guests' own, which passed our check, and 39% for those, which missed it: d³ and d⁵ ions were too small, and the d⁷ and d⁸ ions of Co, Ni and Cu too large."], "members": [{"member": "F_i, S = 1/2", "note": "never the lowest charge", "HSE06": -24.3, "DD-PBE0": -24.4, "r²SCAN": -30.0, "PBEsol": -24.9}, {"member": "Li_Zn, S = 1/2", "HSE06": -21.8, "DD-PBE0": -21.7, "r²SCAN": -22.2, "PBEsol": -18.5}], "agreement": {"margin": 1.0, "all methods": {"on_each_member's_sign": {"agree": 2, "disagree": 0}, "on_each_pair's_order": {"agree": 1, "disagree": 0}}, "DD-PBE0 against HSE06": {"on_each_member's_sign": {"agree": 2, "disagree": 0}, "on_each_pair's_order": {"agree": 1, "disagree": 0}, "mean_difference": 0.0, "mean_absolute_difference_as_percent_of_the_mean_size": 0.4, "mean_absolute_difference_in_changes_between_members_as_percent_of_their_mean_size": 8.0}, "r²SCAN against HSE06": {"on_each_member's_sign": {"agree": 2, "disagree": 0}, "on_each_pair's_order": {"agree": 1, "disagree": 0}, "mean_difference": -3.05, "mean_absolute_difference_as_percent_of_the_mean_size": 13.2, "mean_absolute_difference_in_changes_between_members_as_percent_of_their_mean_size": 212.0}, "PBEsol against HSE06": {"on_each_member's_sign": {"agree": 2, "disagree": 0}, "on_each_pair's_order": {"agree": 1, "disagree": 0}, "mean_difference": 1.35, "mean_absolute_difference_as_percent_of_the_mean_size": 8.5, "mean_absolute_difference_in_changes_between_members_as_percent_of_their_mean_size": 156.0}}}]}